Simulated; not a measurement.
{"formula": "Cu3VSeS3", "space_group": "R3m", "property": "infrared spectrum", "method": {"name": "r²SCAN, from the harmonic vibrations at Γ and the Born charges", "program": "dft", "known_error": "In our tests of r²SCAN on 200 measured infrared and Raman lines of 41 crystals, half of the frequencies were within 1.6% and nine in ten within 7%, soft ones worst, but no intensity was compared with a measurement."}, "notes": ["By symmetry, the optical modes are 5A1 + 7E, seen in both Raman and infrared spectra; and 2A2, seen in neither.", "Only a few kinds of bond are examined in naming a mode's motion, so it may also stretch others.", "The lines are at their harmonic, transverse frequencies. Stability away from Γ wasn't calculated. Intensities are areas, averaged over directions and for a mole of the formula as it's written. A relative one has the largest as 100, and is null where symmetry forbids the line. Brackets give the direction of the field that is absorbed. Only the main shares of the kinetic energy are given.", "The remaining notes are on the crystal's structure and ground state.", "r²SCAN puts Cu's and Ag's filled d levels too high, so such a compound's gap is typically 0.6 to 1.1 eV too narrow, and can close."], "values": {"infrared_active_lines": 12, "strongest_line_cm-1": 446, "its_intensity_km_per_mol": 324, "total_intensity_km_per_mol": 467, "highest_polar_longitudinal_frequency_cm-1": 454, "lines": [{"frequency_cm-1": 87, "symmetry": "E (⊥ c)", "relative_intensity": 0, "raman_active": true, "kinetic_energy": "Cu 74%"}, {"frequency_cm-1": 92, "symmetry": "A2", "relative_intensity": null, "raman_active": false, "kinetic_energy": "Cu 85%, S 15%"}, {"frequency_cm-1": 151, "symmetry": "A1 (∥ c)", "relative_intensity": 0, "raman_active": true, "kinetic_energy": "Cu 93%"}, {"frequency_cm-1": 160, "symmetry": "E (⊥ c)", "relative_intensity": 0, "raman_active": true, "kinetic_energy": "Cu 92%"}, {"frequency_cm-1": 175, "symmetry": "A1 (∥ c)", "relative_intensity": 4, "raman_active": true, "kinetic_energy": "Se 51%, Cu 33%"}, {"frequency_cm-1": 191, "symmetry": "E (⊥ c)", "relative_intensity": 0, "raman_active": true, "kinetic_energy": "Se 61%, Cu 37%"}, {"frequency_cm-1": 204, "symmetry": "E (⊥ c)", "relative_intensity": 8, "raman_active": true, "kinetic_energy": "S 37%, V 31%, Cu 29%"}, {"frequency_cm-1": 272, "symmetry": "A2", "relative_intensity": null, "raman_active": false, "kinetic_energy": "S 85%, Cu 15%", "motion": "stretches Cu–S"}, {"frequency_cm-1": 285, "symmetry": "E (⊥ c)", "relative_intensity": 3, "raman_active": true, "kinetic_energy": "S 82%, Cu 16%", "motion": "stretches Cu–S"}, {"frequency_cm-1": 288, "symmetry": "A1 (∥ c)", "relative_intensity": 4, "raman_active": true, "kinetic_energy": "S 59%, Cu 25%", "motion": "stretches Cu–S"}, {"frequency_cm-1": 307, "symmetry": "E (⊥ c)", "relative_intensity": 0, "raman_active": true, "kinetic_energy": "S 97%", "motion": "stretches Cu–S"}, {"frequency_cm-1": 338, "symmetry": "A1 (∥ c)", "relative_intensity": 0, "raman_active": true, "kinetic_energy": "S 52%, V 30%, Se 16%"}, {"frequency_cm-1": 421, "symmetry": "A1 (∥ c)", "relative_intensity": 24, "raman_active": true, "kinetic_energy": "S 59%, V 38%", "motion": "stretches V–S"}, {"frequency_cm-1": 446, "symmetry": "E (⊥ c)", "relative_intensity": 100, "raman_active": true, "kinetic_energy": "V 49%, S 48%", "motion": "stretches V–S"}]}, "structure": {"cell": {"a": 7.747, "c": 9.223}, "sites": [["Cu", "9b", 0.1639, 0.8361, 0], ["V", "3a", 0, 0, 0.169], ["Se", "3a", 0, 0, 0.4227], ["S", "9b", 0.1788, 0.8212, 0.7544]], "relaxed_in": "r²SCAN", "starting_structure": "a guess, made by putting other elements into another crystal's structure, and relaxing or resizing it with learned potentials"}, "ground_state": {"method": "r²SCAN", "program": "dft", "energy_above_hull_meV_per_atom": 0, "magnetic_order": "none"}, "notes_on_the_results": {"notes": ["The Born charges, as means over directions and each element's atoms, are 0.18 for Cu, 1.45 for V, −0.45 for Se and −0.51 for S. A line's dipole needn't follow from the mean Born charges, since their principal values run from −1.54 to 0.09 for Se and from −1.82 to 0.17 for S."]}, "run_times": {"this_property": ["r²SCAN DFPT Γ-point phonons, permittivity and Born charges with their ground state (8 atoms, 128 k-points, further k-points of its own for the field's response): 34 s on 16 vCPUs (AMD EPYC)."]}}